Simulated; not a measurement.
{"series": "Adsorption of SiH2Cl2 on the hydroxylated (100) faces of Si and Ge", "what_changes": "the share of Ge", "about": "These values are gathered from the members' own records, and the series may have further members that aren't given here. A pair of members is compared in the methods that have both. The methods disagree on it if two put it in opposite orders, each by more than any stated margin, and it's otherwise too close to tell if one is within that margin. Signs are counted likewise. A percentage is null where the mean size is within the margin. Agreement between methods doesn't show that they're right.", "quantities": [{"quantity": "adsorption energy, in eV", "methods_and_checks": ["Plane-wave PAW DFT, with one adsorbate in a periodic slab's cell. A learned potential proposed the poses, r²SCAN+rVV10 relaxed the best, and the other functionals took its lowest structure, which they relaxed again on metals and left as it was elsewhere, so another form may be lower in them. Each value is for the lowest structure found in which the adsorbate stays whole, counted from the clean slab and the free adsorbate, and is negative for binding. A member that reacted in every start, or in effect in its lowest structure, is missing. Reactions weren't searched for and no barrier was calculated, so a member with no remark on a lower product may be only metastable too. Members can also differ in their cell, as each one's coverage shows, and unlike surfaces in their slab's thickness and in how fully they're ended."], "members": [{"member": "Si(100)-(2×1), with one OH and one H on each dimer, and every OH on the same side of the row", "note": "0.8 per nm²; hydrogen-bonded; counted from a metastable form of the clean slab; its class is unchecked against measurements", "r²SCAN+rVV10": -0.46, "rev-vdW-DF2": -0.45, "RPBE-D3": -0.41, "HSE06-D3": -0.56, "ωB97M-V": -0.52}, {"member": "Si₀.₅Ge₀.₅(100), with OH on each dimer's Si and H on its Ge, on alternate sides of the row", "note": "0.8 per nm²; hydrogen-bonded; its class is unchecked against measurements", "r²SCAN+rVV10": -0.51, "rev-vdW-DF2": -0.47, "RPBE-D3": -0.45, "HSE06-D3": -0.62, "ωB97M-V": -0.57}, {"member": "Ge(100)-(2×1), with one OH and one H on each dimer, and every OH on the same side of the row", "note": "0.8 per nm²; Si bonded to the surface's O at 1.97 Å, hydrogen-bonded; the search also met a lower product of a reaction, at -1.59 eV in r²SCAN+rVV10; its class is unchecked against measurements", "r²SCAN+rVV10": -0.57, "rev-vdW-DF2": -0.52, "RPBE-D3": -0.36, "HSE06-D3": -0.64, "ωB97M-V": -0.63}], "agreement": {"margin": 0.05, "all methods": {"on_each_member's_sign": {"agree": 3, "disagree": 0}, "on_each_pair's_order": {"agree": 0, "disagree": 1, "too_close_to_tell": 2}}, "rev-vdW-DF2 against r²SCAN+rVV10": {"on_each_member's_sign": {"agree": 3, "disagree": 0}, "on_each_pair's_order": {"agree": 1, "disagree": 0, "too_close_to_tell": 2}, "mean_difference": 0.0333, "mean_absolute_difference_as_percent_of_the_mean_size": 6.5, "mean_absolute_difference_in_changes_between_members_as_percent_of_their_mean_size": 36.4}, "RPBE-D3 against r²SCAN+rVV10": {"on_each_member's_sign": {"agree": 3, "disagree": 0}, "on_each_pair's_order": {"agree": 0, "disagree": 1, "too_close_to_tell": 2}, "mean_difference": 0.107, "mean_absolute_difference_as_percent_of_the_mean_size": 20.8, "mean_absolute_difference_in_changes_between_members_as_percent_of_their_mean_size": 145.5}, "HSE06-D3 against r²SCAN+rVV10": {"on_each_member's_sign": {"agree": 3, "disagree": 0}, "on_each_pair's_order": {"agree": 1, "disagree": 0, "too_close_to_tell": 2}, "mean_difference": -0.0933, "mean_absolute_difference_as_percent_of_the_mean_size": 18.2, "mean_absolute_difference_in_changes_between_members_as_percent_of_their_mean_size": 36.4}, "ωB97M-V against r²SCAN+rVV10": {"on_each_member's_sign": {"agree": 3, "disagree": 0}, "on_each_pair's_order": {"agree": 2, "disagree": 0, "too_close_to_tell": 1}, "mean_difference": -0.06, "mean_absolute_difference_as_percent_of_the_mean_size": 11.7, "mean_absolute_difference_in_changes_between_members_as_percent_of_their_mean_size": 0.0}}}]}